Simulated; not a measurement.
{"formula": "Na2Se·5H2O", "space_group": "Cmcm", "property": "band gap", "method": {"name": "HSE06, without phonons or spin–orbit coupling, but for the values that name the coupling", "program": "dft", "known_error": "In our tests on crystals other than halides to which it gave 4 to 6 eV, HSE06 missed 14 measured band gaps by 0.4 eV on average, nearly always too narrow, and 28 edges of absorption by as much, either way."}, "notes": ["HSE06's band edges were sought on its k-mesh, at points where the ground state's bands lie at or near their edges, and where its own levels pointed to a narrower gap. So a place that symmetry doesn't fix is usually taken from those bands, and is only rough.", "Coordinates of k are in the reciprocal axes of the conventional cell."], "values": {"band_gap_eV": 4.32, "gap_type": "indirect, but nearly direct", "valence_top_at": "near k = (0.1, 0.07, 0.16)", "conduction_bottom_at": "Γ", "least_direct_gap_eV": 4.34, "least_direct_gap_at": "Γ", "band_gap_with_spin_orbit_eV": 4.27}, "structure": {"cell": {"a": 6.469, "b": 12.67, "c": 8.767}, "sites": [["Na", "4a", 0, 0, 0], ["Na", "4c", 0, 0.4499, 0.25], ["O", "4c", 0, 0.0853, 0.25], ["O", "16h", 0.2419, 0.3805, 0.0754], ["H", "8g", 0.1216, 0.1311, 0.25], ["H", "16h", 0.1751, 0.355, 0.5182], ["H", "16h", 0.1877, 0.181, 0.62], ["Se", "4c", 0, 0.6844, 0.25]], "relaxed_in": "r²SCAN+rVV10", "starting_structure": "a guess, made by putting other elements into another crystal's structure, and relaxing or resizing it with learned potentials"}, "ground_state": {"method": "r²SCAN+rVV10", "program": "dft", "energy_above_hull_meV_per_atom": 0, "band_gap_eV": 3.6, "magnetic_order": "none"}, "notes_on_the_results": {"notes": ["At their nearest, the two edges' k-points lie 0.16 Å⁻¹ apart.", "The gap with spin–orbit coupling is HSE06's, less the 0.05 eV that the coupling takes from the gap in r²SCAN on this structure."]}, "run_times": {"this_property": ["HSE06 single point with band energies (36 atoms, 3×3×3 k-mesh, bands at 6 k-points): 23 s on 16 vCPUs (AMD EPYC).", "r²SCAN single point (36 atoms, 36 k-points): 14 s on 4 vCPUs (Intel Xeon).", "r²SCAN single point (36 atoms, 120 k-points): 16 s on 16 vCPUs (Intel Xeon).", "r²SCAN single point with band energies, 3 runs (36 atoms, 36 k-points): from 4 s (bands at 15 k-points) to 16 s (bands at 23 k-points) on 16 vCPUs, summing to 30 s.", "r²SCAN+SOC single point with band energies (36 atoms, 36 k-points, with a search for the band edges over many further k-points): 26 s on 16 vCPUs (AMD EPYC).", "Together these used 26 vCPU-minutes.", "Of these, the runs added for a study of the band edges with spin–orbit coupling (methods run: r²SCAN, r²SCAN+SOC) used 20 vCPU-minutes.", "A calculation may also rest on runs that weren't added for it."]}}